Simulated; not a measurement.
{"material": "amorphous Si₅₄Y₃₇Ti₉ oxynitride with 17% N", "family": "silicate, aluminate and oxynitride glasses", "design": {"Al": 0, "Mg": 0, "Sr": 0, "La": 0, "Y": 37, "Sc": 0, "Ta": 0, "Ti": 9, "nitrogen": 17}, "nominal_atomic_percent": {"Si": 20.2, "Y": 13.84, "Ti": 3.37, "O": 51.95, "N": 10.64}, "method": "One small cell of this glass, which a learned potential quenched from the melt. r²SCAN in the DFT code relaxed the atoms without spin, in a cell whose volume the potential had set, and HSE06 was run on the result. A gap lies between a cell's highest filled and lowest empty levels at Γ, so tail and defect states count. The formation energy is from the elements' crystals and O₂ and N₂ molecules, with no correction. The quench is many orders of magnitude faster than any real melt's, and the glass has no hydrogen or pores, so a deposited film may be denser or lighter. This composition may crystallise, unmix or lose nitrogen when it is really melted.", "check_against_measurements": "None of these values has been checked against measurements.", "atoms_in_the_cell": {"N": 9, "O": 41, "Si": 16, "Ti": 3, "Y": 11}, "shows_crystalline_order": false, "formation_energy_ev_per_atom": -2.909, "r2scan_gap_ev": 2.705, "hse06_gap_ev": 3.852, "relaxation": {"converged": true, "steps": 8, "energy_change_ev": -0.213, "largest_force_left_ev_per_angstrom": 0.034}, "structure_from_the_learned_potential": {"cubic_cell_side_angstrom": 10.169, "positions_angstrom": {"N": [[6.694, 8.148, 4.209], [7.658, 6.314, 2.337], [8.916, 8.214, 8.988], [9.394, 3.846, 3.765], [2.254, 0.652, 5.452], [7.975, 8.995, 1.565], [9.959, 0.277, 7.043], [8.462, 0.476, 9.38], [0.417, 8.0, 1.947]], "O": [[1.846, 1.589, 8.009], [8.2, 4.116, 1.234], [0.801, 7.487, 6.754], [7.231, 0.427, 6.167], [6.849, 6.299, 9.065], [9.1, 5.924, 7.573], [4.638, 2.304, 4.663], [3.432, 4.66, 6.336], [0.732, 5.16, 5.597], [6.214, 8.979, 9.541], [2.766, 7.382, 0.617], [3.082, 1.164, 0.098], [0.996, 3.198, 0.865], [1.763, 4.503, 8.59], [1.062, 9.6, 9.289], [3.089, 6.73, 8.065], [0.018, 0.622, 1.888], [8.786, 6.659, 5.117], [4.604, 9.772, 5.598], [5.532, 4.916, 1.069], [5.653, 0.149, 3.327], [2.966, 8.884, 2.82], [9.567, 3.157, 9.061], [4.097, 2.624, 2.103], [6.168, 5.669, 5.533], [3.847, 7.298, 4.775], [6.469, 1.928, 1.214], [6.429, 2.383, 8.368], [9.049, 9.525, 3.888], [7.564, 3.302, 5.793], [1.875, 3.447, 3.907], [7.207, 7.709, 6.865], [5.405, 7.845, 2.01], [0.344, 2.598, 6.005], [7.614, 1.739, 3.685], [0.219, 5.524, 0.099], [6.577, 3.922, 3.298], [4.426, 4.56, 8.692], [3.456, 9.556, 8.237], [2.062, 6.192, 2.874], [4.366, 1.763, 7.036]], "Si": [[6.934, 4.875, 1.896], [9.581, 9.31, 2.332], [2.08, 7.668, 2.105], [0.601, 4.039, 9.68], [3.114, 5.1, 7.872], [9.692, 9.768, 8.529], [7.885, 3.293, 4.202], [7.762, 9.197, 10.027], [2.434, 0.422, 8.993], [7.141, 6.931, 5.386], [3.874, 1.144, 5.598], [7.962, 6.993, 8.171], [0.538, 3.712, 4.801], [9.957, 6.339, 6.22], [7.002, 7.818, 2.485], [1.113, 1.211, 6.561]], "Ti": [[7.389, 10.097, 4.459], [5.63, 1.95, 2.869], [4.644, 8.617, 3.713]], "Y": [[9.839, 5.639, 2.236], [2.022, 1.805, 2.152], [2.784, 8.424, 6.36], [1.115, 7.23, 9.289], [8.497, 2.096, 7.457], [5.546, 3.729, 6.714], [3.43, 5.083, 4.185], [4.999, 6.87, 10.089], [4.936, 2.891, 10.115], [8.748, 2.08, 0.859], [5.7, 0.124, 7.747]]}}, "structure_relaxed_by_dft": {"cubic_cell_side_angstrom": 10.169, "positions_angstrom": {"N": [[6.694, 8.164, 4.197], [7.655, 6.304, 2.346], [8.909, 8.216, 8.993], [9.385, 3.813, 3.777], [2.236, 0.656, 5.463], [7.977, 9.008, 1.602], [9.939, 0.301, 7.054], [8.487, 0.48, 9.414], [0.43, 8.001, 1.948]], "O": [[1.855, 1.588, 7.996], [8.223, 4.125, 1.226], [0.793, 7.495, 6.715], [7.238, 0.403, 6.135], [6.875, 6.313, 9.106], [9.092, 5.937, 7.557], [4.619, 2.314, 4.658], [3.408, 4.665, 6.361], [0.719, 5.178, 5.571], [6.234, 8.97, 9.556], [2.769, 7.353, 0.627], [3.059, 1.149, 0.099], [1.005, 3.222, 0.868], [1.743, 4.56, 8.605], [1.074, 9.585, 9.254], [3.11, 6.744, 8.096], [0.05, 0.616, 1.904], [8.759, 6.633, 5.098], [4.551, 9.774, 5.521], [5.547, 4.91, 1.065], [5.644, 0.165, 3.287], [3.01, 8.869, 2.806], [9.566, 3.182, 9.073], [4.106, 2.591, 2.073], [6.13, 5.655, 5.463], [3.873, 7.336, 4.788], [6.485, 1.956, 1.206], [6.394, 2.312, 8.367], [9.114, 9.532, 3.919], [7.532, 3.26, 5.793], [1.885, 3.471, 3.931], [7.18, 7.668, 6.866], [5.406, 7.818, 2.012], [0.334, 2.628, 6.041], [7.613, 1.706, 3.668], [0.189, 5.544, 0.128], [6.595, 3.887, 3.274], [4.415, 4.536, 8.692], [3.473, 9.569, 8.216], [2.097, 6.218, 2.908], [4.364, 1.717, 7.025]], "Si": [[6.953, 4.86, 1.888], [9.598, 9.307, 2.341], [2.093, 7.669, 2.109], [0.584, 4.072, 9.697], [3.119, 5.118, 7.892], [9.689, 9.764, 8.53], [7.88, 3.253, 4.209], [7.778, 9.2, 10.05], [2.435, 0.423, 8.971], [7.116, 6.922, 5.37], [3.852, 1.159, 5.579], [7.962, 6.994, 8.175], [0.531, 3.714, 4.809], [9.937, 6.35, 6.2], [6.998, 7.81, 2.49], [1.091, 1.224, 6.558]], "Ti": [[7.434, 10.084, 4.441], [5.649, 1.956, 2.856], [4.645, 8.663, 3.737]], "Y": [[9.822, 5.639, 2.274], [2.03, 1.814, 2.124], [2.744, 8.483, 6.331], [1.117, 7.227, 9.316], [8.494, 2.098, 7.471], [5.517, 3.655, 6.689], [3.439, 5.136, 4.223], [5.01, 6.878, 10.081], [4.943, 2.886, 10.134], [8.757, 2.069, 0.895], [5.72, 0.118, 7.726]]}}, "run_times": ["a learned potential's quench at 7 K/ps in LAMMPS, 4 melts to a run, 4 runs (398 to 401 atoms): 4,079 to 4,093 s each on 4 vCPUs (AMD EPYC).", "a learned potential's quench of 6 small cells in LAMMPS (80 atoms): 233 s on 4 vCPUs (AMD EPYC).", "r²SCAN relaxation, 6 runs (80 to 83 atoms): 23 to 66 s each on 16 vCPUs (AMD EPYC, Intel Xeon).", "r²SCAN single point, 6 runs (80 to 83 atoms): 5 to 14 s each on 16 vCPUs (AMD EPYC, Intel Xeon).", "HSE06 single point, 6 runs (80 to 83 atoms): 12 to 26 s each on 16 vCPUs (AMD EPYC, Intel Xeon)."]}